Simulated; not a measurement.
{"title": "B dissolved in fcc Co, between its sites and at its vacancies", "series": ["B in elemental metals, at vacancies", "B in elemental metals, between the sites", "Light impurities in fcc Co, at vacancies", "Light impurities in fcc Co, between the sites"], "method": "Plane-wave PAW DFT in VASP 6.6.1, in a neutral periodic cell of the ideal crystal, of fixed size, with no spin–orbit coupling. The crystal is treated as wholly ferromagnetic, even above its Curie point, and RPBE leads since r²SCAN overstates such metals' magnetism. No other magnetic order was tried. The learned potentials PET-OMat-S 1.0 and PET-MAD-S 1.6 proposed structures and shaped the optimiser's steps, and give none of the values. RPBE relaxed them with quicker settings: a coarse 2×2×2 k-mesh, a smearing of 0.2 eV, a cutoff of 400 eV, and softer PAW datasets, some with fewer semicore shells. Those also gave the guest's force constants, by central differences with the host held still. Its final energies are single points at 500 eV, with the recommended or harder datasets, on a 6×6×6 mesh in the coarse mesh's density (Harris's energy), extrapolated from a smearing of 0.1 eV to none. For those each structure was given any symmetry that it had within 0.1 Å, and stretched to those datasets' lattice, which was relaxed at 800 eV. r²SCAN and PBEsol gave single points at those structures on the coarse mesh, stretched to each one's own lattice, and take RPBE's correction for the mesh and its force constants. Each relaxed its own gases and elements.", "search": "Each potential relaxed the guest from starts all over the crystal and within 2.8 Å of each vacancy, and shook the lowest forms. RPBE screened the unlike low ones by single points, and relaxed the likeliest. A lower form can be missed, and the guest meets no other defect or guest. Twenty random cases were searched again, harder and from another seed but with the same potentials. They gave no lower interstitial, and one trap that was 0.04 eV lower. ", "definitions": "A solution energy is that of putting one guest atom in the crystal, in the lowest form found, and is positive where that costs energy. It's static unless it has the zero-point energies, of the guest and the gas alone. At a vacancy the guest may take the empty site or lie beside it, and the removed atom joins the host. A binding energy is that gained when an interstitial guest meets a vacancy that is already there. A solubility is the guests per host atom in equilibrium with 1 bar of each named gas, for an ideal gas and guests that don't meet. Above about −2 it only says how far the guest's activity must fall for the solution to be dilute, and any compound that the guest forms with the host would cap it. Values at a temperature count the guest's own harmonic vibrations and its equivalent places, but not the host's vibrations, expansion, melting or changes of phase, which can be worth a decade or two. A relaxation volume is the defect's swelling of the crystal at a fixed shape: the rise in the cell's pressure times its volume, over the bulk modulus for an even scaling of the perfect crystal. A free crystal's can differ much where the crystal is anisotropic or its atoms shift under pressure, and a small one even in sign. The strain energy is roughly what the even swelling would release, and hasn't been taken off.", "known_errors": "The main method was set against measurements of B, C, N or O in metals, few of which are the metals of chips: 4 heats of solution were off by 35% on average (0.32 eV, at worst 0.76, and 1 too high), and their changes between hosts by 29%, with the right sign in 3 of the 3 large ones; 3 heats of solution under −2 eV were off by 3% on average (0.18 eV, at worst 0.25, and 2 too high), and their changes between hosts by 15%, with the right sign in 2 of the 2 large ones; 3 solubilities were off by 1.6 decades on average (at worst 1.6, and 1 too high). That missed our marks for the heats of solution. Any other quantity here is unchecked. In tests, a still finer mesh moved solution and binding energies by up to 0.07 eV (6%) in eight cases, harder datasets at 600 eV by up to 0.04 eV (1%) in six, and a self-consistent density moved five solution energies by up to 0.03 eV (1%). Seventeen metals' vacancies were within 3% of a second program's. The fine mesh's own correction can be 0.6 eV (20 to 60%), so the other methods, which borrow it, aren't wholly independent. The cell's size wasn't tested. Relaxation volumes come from the coarse mesh, and were up to 12% off for five interstitials, and probably about 20% for copper's vacancy, though one doubtful test gave 50%.", "host": {"name": "fcc Co", "structure": "face-centred cubic", "space_group": "Fm-3m (225)", "RPBE lattice constants, Å": [3.554, 3.554, 3.554], "RPBE bulk modulus, under a uniform stretch with no relaxation, GPa": 189, "supercell": "108 sites, about 10 Å or more from their images", "moment, μB per atom": {"RPBE": 1.71, "r²SCAN": 1.88, "PBEsol": 1.6}}, "forms": {"as an interstitial": {"solution energy, eV": {"from α-rhombohedral B": {"static": {"RPBE": 0.32, "r²SCAN": 1.32, "PBEsol": 0.19}}, "from B₂H₆, leaving H₂": {"static": {"RPBE": 0.46, "r²SCAN": 1.45, "PBEsol": 0.25}, "with zero-point energies": {"RPBE": 0.15, "r²SCAN": 1.12, "PBEsol": -0.07}}}, "agreement": "RPBE, r²SCAN and PBEsol put the static solution energy from α-rhombohedral B from 0.19 to 1.32 eV, a spread of 353% of RPBE's value.", "log₁₀ of the solubility in this form": {"under B₂H₆ and H₂": {"100 °C": {"RPBE": 1.3, "r²SCAN": -11.9, "PBEsol": 4.3}, "400 °C": {"RPBE": 3.0, "r²SCAN": -4.3, "PBEsol": 4.6}, "800 °C": {"RPBE": 3.9, "r²SCAN": -0.7, "PBEsol": 4.9}}}, "RPBE's lowest form": {"form": "The guest lies 1.78 Å from the nearest site, which is one of Co.", "guest's nearest atoms' distances, Å": {"Co": [1.93, 1.93, 1.93, 1.93, 1.93, 1.93]}, "guest's Bader charge, e": -0.3, "guest's Bader volume, Å³": 6.8, "guest's moment, μB": -0.13, "change in the cell's moment, μB": -2.6, "quanta of the guest's vibrations, meV": [77, 77, 77], "relaxation volume, Å³": 6.8, "strain energy of the fixed cell, eV": 0.02, "atoms around the guest (x y z from it, Å)": "Co 0.00 0.00 -1.93; Co 0.00 0.00 1.93; Co -1.93 0.00 0.00; Co 1.93 0.00 0.00; Co 0.00 -1.93 0.00; Co 0.00 1.93 0.00; Co -1.79 -1.79 -1.79; Co -1.79 1.79 -1.79; Co 1.79 -1.79 -1.79; Co 1.79 1.79 -1.79; Co -1.79 -1.79 1.79; Co -1.79 1.79 1.79; Co 1.79 -1.79 1.79; Co 1.79 1.79 1.79"}}, "at a vacancy": {"lone vacancy's formation energy, eV": {"RPBE": 1.7, "r²SCAN": 1.73, "PBEsol": 2.01}, "solution energy, with the making of the vacancy, eV": {"from α-rhombohedral B": {"static": {"RPBE": 1.05, "r²SCAN": 1.47, "PBEsol": 0.66}}, "from B₂H₆, leaving H₂": {"static": {"RPBE": 1.19, "r²SCAN": 1.59, "PBEsol": 0.72}, "with zero-point energies": {"RPBE": 0.78, "r²SCAN": 1.17, "PBEsol": 0.3}}}, "binding energy, eV": {"static": {"RPBE": 0.97, "r²SCAN": 1.59, "PBEsol": 1.54}, "with zero-point energies": {"RPBE": 1.07, "r²SCAN": 1.69, "PBEsol": 1.64}}, "agreement": "RPBE, r²SCAN and PBEsol put the static binding energy from 0.97 to 1.59 eV, a spread of 64% of RPBE's value.", "log₁₀ of the vacancies per host atom that would trap half of the guests": {"100 °C": {"RPBE": -15.7, "r²SCAN": -24.1, "PBEsol": -23.4}, "400 °C": {"RPBE": -9.7, "r²SCAN": -14.3, "PBEsol": -13.9}, "800 °C": {"RPBE": -6.9, "r²SCAN": -9.8, "PBEsol": -9.6}}, "log₁₀ of the solubility in this form, with vacancies in equilibrium": {"under B₂H₆ and H₂": {"100 °C": {"RPBE": -6.0, "r²SCAN": -11.2, "PBEsol": 0.5}, "400 °C": {"RPBE": -0.1, "r²SCAN": -3.0, "PBEsol": 3.5}, "800 °C": {"RPBE": 2.8, "r²SCAN": 1.0, "PBEsol": 5.0}}}, "in RPBE": {"form": "The guest is on a site of Co, 0.0 Å from its centre.", "guest's nearest atoms' distances, Å": {"Co": [2.45, 2.45, 2.45, 2.45, 2.45, 2.45, 2.45, 2.45, 2.45, 2.45, 2.45, 2.45]}, "guest's Bader charge, e": -0.41, "guest's Bader volume, Å³": 10.0, "guest's moment, μB": -0.1, "change in the cell's moment, μB": -3.2, "quanta of the guest's vibrations, meV": [13, 13, 13], "relaxation volume, Å³": -6.9, "strain energy of the fixed cell, eV": 0.02, "atoms around the guest (x y z from it, Å)": "Co -1.73 -1.73 0.00; Co -1.73 1.73 0.00; Co 1.73 -1.73 0.00; Co 1.73 1.73 0.00; Co 0.00 -1.73 -1.73; Co 0.00 1.73 -1.73; Co -1.73 0.00 -1.73; Co 1.73 0.00 -1.73; Co 0.00 -1.73 1.73; Co 0.00 1.73 1.73; Co -1.73 0.00 1.73; Co 1.73 0.00 1.73"}}}, "run_times": ["a perfect crystal, relaxed in r²SCAN in VASP, 3 runs (1 to 12 atoms): 142 to 417 s each on 32 vCPUs (AMD EPYC, Intel Xeon).", "a perfect crystal, relaxed in PBEsol in VASP, 3 runs (1 to 12 atoms): 55 to 209 s each on 32 vCPUs (AMD EPYC, Intel Xeon).", "a perfect crystal, relaxed in RPBE in VASP, 4 runs (1 to 12 atoms): 42 to 324 s each on 32 vCPUs (AMD EPYC).", "a reference gas, relaxed in r²SCAN in VASP, with its vibrations, 2 runs (2 to 8 atoms): 197 to 926 s each on 16 vCPUs (AMD EPYC).", "a reference gas, relaxed in PBEsol in VASP, with its vibrations, 2 runs (2 to 8 atoms): 195 to 347 s each on 16 vCPUs (AMD EPYC).", "a reference gas, relaxed in RPBE in VASP, with its vibrations, 2 runs (2 to 8 atoms): 90 to 338 s each on 16 vCPUs (AMD EPYC).", "single points in RPBE in VASP, with Bader charges by critic2, and RPBE's levels on the fine mesh, 5 runs (107 to 109 atoms): 2,041 to 5,907 s each on 32 vCPUs (AMD EPYC).", "a r²SCAN single point in VASP, on the coarse mesh, 5 runs (107 to 109 atoms): 3,729 to 5,771 s each on 16 vCPUs (AMD EPYC).", "a PBEsol single point in VASP, on the coarse mesh, 5 runs (107 to 109 atoms): 1,666 to 3,745 s each on 16 vCPUs (AMD EPYC, Intel Xeon).", "a search for forms and paths with the learned potential PET-OMat-S 1.0, which only proposes structures (109 atoms): 232 s on 8 vCPUs (AMD EPYC).", "a search for forms and paths with the learned potential PET-MAD-S 1.6, which only proposes structures (109 atoms): 505 s on 8 vCPUs (AMD EPYC).", "the choice of the next runs, with any further paths from the learned potential PET-OMat-S 1.0, 3 runs: 3 s each on 4 vCPUs (AMD EPYC, Intel Xeon).", "a RPBE single point in VASP, to screen a proposed structure, 7 runs (108 to 109 atoms): 1,070 to 1,389 s each on 16 vCPUs (AMD EPYC, Intel Xeon).", "a RPBE relaxation in VASP, with the guest's force constants, 4 runs (108 to 109 atoms): 2,325 to 3,546 s each on 32 vCPUs (AMD EPYC, Intel Xeon).", "a RPBE search for a saddle in VASP, with the guest's force constants and a descent to its ends (109 atoms): 4,597 s on 32 vCPUs (Intel Xeon).", "a search for single sites' forms with the learned potential PET-MAD-S 1.6, which only proposes structures (107 atoms): 238 s on 4 vCPUs (AMD EPYC).", "a search for single sites' forms with the learned potential PET-OMat-S 1.0, which only proposes structures (107 atoms): 130 s on 4 vCPUs (AMD EPYC).", "a RPBE relaxation in VASP (107 atoms): 1,380 s on 32 vCPUs (AMD EPYC).", "a search for the guest's forms at a vacancy with the learned potential PET-OMat-S 1.0, which only proposes structures (108 atoms): 149 s on 8 vCPUs (AMD EPYC).", "a search for the guest's forms at a vacancy with the learned potential PET-MAD-S 1.6, which only proposes structures (108 atoms): 298 s on 8 vCPUs (AMD EPYC)."]}